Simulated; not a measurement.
{"formula": "Y7Ni16", "space_group": "I-42m", "property": "Bader charges", "method": {"name": "r²SCAN, with Bader's analysis of the density", "program": "our DFT code", "known_error": "In our tests on over 100 crystals, our DFT code's and VASP's mean charges of an element differed by 0.01 e in the median, and by about 0.3 e at most, in perchlorates, where our DFT code's match a calculation with all the electrons."}, "notes": ["Sites are numbered by element in the order of the structure's list, and are given only where an element's atoms differ by 0.05 e or more.", "A Bader charge is not an oxidation state: in a salt it's usually smaller, and in an alloy it also counts how the atoms share the space.", "Our own script averages the atoms' charges, and gives any maximum of the density on a bond between two like atoms of a non-metal or metalloid to those atoms.", "Electrons between the atoms, as in an electride, count as an atom's unless the density has a maximum there."], "caution": "The crystal's structure or ground state is in some doubt; see the notes after the results.", "values": {"mean_charges_e": {"Y": 1.57, "Ni": -0.69}, "charges_of_unlike_sites_e": {"Ni1": -0.59, "Ni2": -0.71, "Ni3": -0.72}, "mean_basin_volumes_Å3": {"Y": 14.8, "Ni": 15.6}}, "structure": {"cell": {"a": 7.083, "c": 14.08}, "sites": [["Y", "2a", 0, 0, 0], ["Y", "4d", 0, 0.5, 0.25], ["Y", "8i", 0.1983, 0.1983, 0.398], ["Ni", "8i", 0.1196, 0.1196, 0.1874], ["Ni", "8i", 0.1381, 0.1381, 0.6975], ["Ni", "16j", 0.114, 0.366, 0.0668]], "relaxed_in": "r²SCAN", "starting_structure": "a guess, made by putting other elements into another crystal's structure, and relaxing or resizing it with learned potentials"}, "ground_state": {"method": "r²SCAN", "program": "our DFT code", "energy_above_hull_meV_per_atom": 1, "magnetic_order": "ferromagnetic", "kind_of_order_is_decided_in_this_method": false}, "notes_on_the_results": {"notes": ["The remaining notes are on the crystal's structure and ground state.", "The magnetic order is undecided, since the lowest states are too close to rank with confidence. DFT often gives a metal weak moments that the real one lacks, so this one's may not be real."]}, "run_times": {"this_property": ["Our DFT code, r²SCAN single point with Bader charges (23 atoms, 245 k-points, spin-polarised): 4.6 min on 16 vCPUs (Intel Xeon)."]}}